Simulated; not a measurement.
{"material": "P6₃/mmc Tb(10-10) on R-3m NaTmS₂(10-14)", "family": "metals on semiconductors and insulators", "design": {"substrate": "NaTmS2", "film": "Tb", "fit": 1}, "method": "One abrupt interface between two stoichiometric slabs in vacuum, at 0 K, with the film strained to the substrate. Indices are on the axes of each space group's standard setting. Each crystal was relaxed beforehand in r²SCAN+rVV10 in VASP. The learned potential PET-MAD ranked its faces and endings, and with D3 chose the arrangement, and but for magnetic metals and some other magnets set the film's thinning and inner displacements and each slab's far face, which DFT holds as they are. r²SCAN+rVV10 in our DFT code (PAW, 480 eV, dipole correction) relaxed up to 6 Å on each side of the interface, and the same atoms of each slab alone, for up to three pairs of endings. The values are those of the pair with the highest work of separation less the cost of its two cuts, which is the potential's less what the bare slabs gain in DFT. Band edges are those of the unstrained bulk crystals in HSE06, plus any spin–orbit shift from r²SCAN in VASP, lined up by the atoms' potentials in each slab's middle, and followed to the interface along any field there.", "check_against_measurements": {"summary": "The barriers were compared with published measurements on 249 pairs, whatever face was measured and with a pair's two barriers related by its measured gap, and were 0.45 eV off for electrons and 0.53 for holes (root mean square), with the largest misses on wide gaps. Their differences between two substrates under one metal beat predicting none, though for electrons only narrowly without the gaps of over 5 eV, but those between two metals on one substrate didn't: they were 0.44 eV off against 0.38, though 70% of those measured at 0.2 eV or more had the right sign. The works were compared with those of 62 pairs, mostly from liquid drops on ceramics or glass and then raised by 28% (the median by which the solid metals' calculated surface energies exceed their liquids' measured surface tensions), and were 0.76 J/m² too high on average, most of all on nitrides, SiC and diamond, and their differences were worse than predicting none (1.04 against 0.54 J/m²). The dipole is unchecked. Where two metals' barriers were calculated to differ by 0.65 eV or more, the measured difference was typically a third of that, so a ranking of metals is the calculation's, and may not hold in real contacts. The 25 electron barriers that were calculated at 0.6 eV or less, with 1.5 eV or more for holes, were 0.5 eV too low on average. About a fifth of the library was added after this comparison: most of its magnets, ordered alloys and semimetals, every crystal of over 24 atoms, and those with Pr, Nd or a noble gas. Eleven electron barriers with those metals, seven of them Cr's, were then 0.77 eV off, or 0.43 without Cr on BN, which was 2.2 eV too low. Three more were stopped unfinished.", "properties": {"electron barrier": {"bar": "missed, with an error in a change of substrate of 0.63 eV, against a bar of 0.40 and 1.31 for predicting no change", "least_change_taken_as_resolved": "0.65 eV"}, "hole barrier": {"bar": "missed, with an error in a change of substrate of 0.80 eV, against a bar of 0.40 and 1.71 for predicting no change", "least_change_taken_as_resolved": "0.8 eV"}}, "failed": {"a barrier's change between two metals on one substrate": "an error of 0.44 eV, against a bar of 0.40 and 0.38 for predicting no change", "work of separation": "an error in a change of 1.04 J/m², against a bar of 0.45 and 0.54 for predicting no change"}}, "known_limit": "Against measurements of liquid metals on crystals with a gap, this method's works of separation did worse than predicting no change. They are those of ideal, clean faces, and can be many times the measured ones, above all on diamond, SiC and nitrides. Where our DFT code holds a lanthanide's 4f shell in the core, it uses pslibrary's PAW files with an added f projector. That projector was set by agreement with VASP, so a repeat in VASP isn't wholly independent.", "warnings": ["The 4f electrons of Tb and Tm are held in the core, as for a trivalent atom, by pslibrary's PAW files with an added f projector that was set by agreement with VASP.", "Nothing tests how far the two crystals would react in time, or whether this interface could be grown. Other faces, endings or oxygen contents can give very different values."], "caution": "Some of these results are doubtful; see the notes after them.", "substrate": {"formula": "NaTmS2", "space_group": "R-3m", "lattice_lengths_A": [3.896, 3.896, 19.649], "face": "(10-14)", "cells_in_the_ending": 1, "outer_planes_before_relaxing": "NaTmS₂, NaTmS₂ at 2.9 Å", "on_the_relaxed_bare_face": "each element's outermost atom lies at a depth of 0.0 Å for S, 0.1 Å for Na and 0.3 Å for Tm", "hse06_gap_eV": 3.17, "r2scan_rvv10_gap_without_spin_orbit_coupling_eV": 2.67, "spin_orbit_coupling_included": true, "bare_ionisation_energy_eV": 5.76, "bare_electron_affinity_eV": 2.6}, "film": {"formula": "Tb", "space_group": "P6_3/mmc", "lattice_lengths_A": [3.636, 3.636, 5.632], "face": "(10-10)", "cells_in_the_ending": 1, "outer_planes_before_relaxing": "Tb, Tb at 1.0 Å", "note": "The lattice lengths are the unstrained crystal's, and the bare levels the strained film's.", "bare_work_function_eV": 3.4}, "fit": "6 cells of Tb(10-10) on 4 of NaTmS₂(10-14), with [0001] along [4-40-1], in 123.8 Å² and 160 atoms; the film is strained by +2.3% and −1.5% in the plane and −0.2% along its normal", "values": {"electron_barrier_eV": 0.18, "hole_barrier_eV": 2.99, "work_of_separation_J_per_m2": 1.01, "shortest_distance_across_A": 2.78, "interface_dipole_eV": 0.63}, "standard_errors": {"electron_barrier_eV": 0.2, "hole_barrier_eV": 0.2, "interface_dipole_eV": 0.2}, "definitions": {"electron_barrier_eV": "The substrate's conduction edge less the Fermi level.", "hole_barrier_eV": "The Fermi level less the substrate's valence edge.", "work_of_separation_J_per_m2": "The energy to part the interface into two relaxed slabs, with the film still strained.", "shortest_distance_across_A": "The shortest distance between an atom of the substrate and one of the film.", "interface_dipole_eV": "How far joining raises the film's levels against the substrate's, from where a common vacuum level puts them.", "standard_errors": "Rough allowances for tied endings, a field in a slab, charge in r²SCAN's bands or a semimetal's gap on the k-mesh. They aren't statistical, and leave out the method's own error."}, "search": ["the learned potential PET-MAD, with D3's dispersion, relaxed 32 placings, and has a work of separation of 1.17 J/m² for this one", "NaTmS₂ ends, before relaxing and in one cell of its face, in NaTmS₂, NaTmS₂ at 2.9 Å", "Tb ends, before relaxing and in one cell of its face, in Tb, Tb at 1.0 Å", "the potential has no spin, and was given Y in place of Tm and Y in place of Tb"], "other_endings": [], "bonding": "shortest distance across 2.78 Å (Tb–S, the film's atom first); contacts within 1.17 times their covalent radii and 0.7 Å of both atoms' shortest: Tb–S 11.3 per nm² at 2.78–3.28 Å, Tb–Na 4.0 per nm² at 3.26–3.87 Å, Tb–Tm 5.7 per nm² at 3.30–3.99 Å", "structure": {"cell_A": [[7.792, 7.946, 0.0], [-7.792, 7.946, 0.0], [0.0, 0.0, 43.2]], "symbols": "S Na Tm S S Na Tm S S Na Tm S S Na Tm S S Na Tm S S Na Tm S S Na Tm S S Na Tm S S Na Tm S S Na Tm S S Na Tm S S Na Tm S S Na Tm S S Na Tm S S Na Tm S S Na Tm S S Na Tm S S Na Tm S S Na Tm S S Na Tm S S Na Tm S S Na Tm S S Na Tm S S Na Tm S S Na Tm S S Na Tm S S Na Tm S S Na Tm S Tb Tb Tb Tb Tb Tb Tb Tb Tb Tb Tb Tb Tb Tb Tb Tb Tb Tb Tb Tb Tb Tb Tb Tb Tb Tb Tb Tb Tb Tb Tb Tb Tb Tb Tb Tb Tb Tb Tb Tb Tb Tb Tb Tb Tb Tb Tb Tb", "substrate_atoms": 112, "positions_from_the_learned_potential_A": [[5.85, 6.44, 6.65], [3.9, 4.38, 6.78], [-3.9, 8.22, 6.95], [-1.95, 10.15, 6.86], [-3.9, 8.38, 9.6], [5.84, 6.29, 9.59], [-1.95, 10.31, 9.59], [-0.0, 12.18, 9.69], [-1.95, 10.36, 12.36], [-3.9, 8.25, 12.45], [3.9, 4.28, 12.45], [5.84, 6.14, 12.53], [3.9, 4.32, 15.14], [-1.95, 10.16, 15.23], [5.84, 6.19, 15.23], [-0.0, 8.05, 15.31], [5.84, 6.23, 17.93], [3.9, 4.13, 18.01], [-3.9, 8.1, 18.01], [-1.95, 9.96, 18.09], [-3.92, 8.12, 20.78], [5.86, 6.06, 20.7], [-1.98, 10.04, 20.83], [-0.03, 11.96, 21.02], [-2.15, 10.0, 23.64], [-4.0, 7.74, 23.43], [3.89, 4.23, 23.73], [-1.86, 13.87, 24.45], [1.95, 6.44, 6.65], [0.0, 4.38, 6.78], [0.0, 0.28, 6.95], [1.95, 2.21, 6.86], [0.0, 0.43, 9.6], [1.95, 6.29, 9.59], [1.95, 2.36, 9.59], [3.9, 4.24, 9.69], [1.95, 2.41, 12.36], [0.0, 0.3, 12.45], [0.0, 4.28, 12.45], [1.95, 6.14, 12.53], [0.0, 4.32, 15.14], [1.95, 2.22, 15.23], [1.95, 6.19, 15.23], [-3.9, 8.05, 15.31], [1.95, 6.23, 17.93], [0.0, 4.13, 18.01], [0.0, 0.15, 18.01], [1.95, 2.02, 18.09], [0.04, 0.16, 20.84], [1.89, 6.05, 20.69], [1.97, 2.09, 20.82], [3.87, 4.05, 20.99], [2.07, 2.19, 23.95], [-7.58, 7.9, 23.62], [-0.08, 3.91, 23.65], [1.72, 5.93, 24.35], [-5.84, 6.44, 6.65], [0.0, 12.32, 6.78], [0.0, 8.22, 6.95], [1.95, 10.15, 6.86], [0.0, 8.38, 9.6], [-5.84, 6.29, 9.59], [1.95, 10.31, 9.59], [-3.9, 4.24, 9.69], [1.95, 10.36, 12.36], [0.0, 8.25, 12.45], [-0.0, 12.22, 12.45], [-5.84, 6.14, 12.53], [0.0, 12.27, 15.14], [1.95, 10.16, 15.23], [-5.84, 6.19, 15.23], [3.9, 8.05, 15.31], [-5.84, 6.23, 17.93], [-0.0, 12.07, 18.01], [-0.0, 8.1, 18.01], [1.95, 9.96, 18.09], [0.0, 8.16, 20.78], [-5.84, 6.01, 20.67], [1.96, 10.07, 20.8], [-3.86, 4.0, 20.92], [2.06, 10.09, 23.55], [0.08, 8.11, 23.49], [-0.09, 11.74, 23.76], [2.0, 13.54, 24.48], [-1.95, 6.44, 6.65], [-3.89, 4.38, 6.78], [3.9, 8.22, 6.95], [-1.95, 2.21, 6.86], [3.9, 8.38, 9.6], [-1.95, 6.29, 9.59], [-1.95, 2.36, 9.59], [-0.0, 4.24, 9.69], [-1.95, 2.41, 12.36], [3.9, 8.25, 12.45], [-3.9, 4.28, 12.45], [-1.95, 6.14, 12.53], [-3.9, 4.32, 15.14], [-1.95, 2.22, 15.23], [-1.95, 6.19, 15.23], [-0.0, 0.11, 15.31], [-1.95, 6.23, 17.93], [-3.9, 4.13, 18.01], [3.9, 8.1, 18.01], [-1.95, 2.02, 18.09], [3.88, 8.09, 20.77], [-1.92, 6.06, 20.72], [-1.95, 2.03, 20.82], [0.01, 3.94, 20.93], [5.83, 9.84, 23.67], [3.66, 7.87, 23.43], [-3.69, 4.07, 23.66], [-1.83, 6.01, 23.48], [-5.65, 7.45, 36.55], [-1.11, 14.73, 35.5], [-4.36, 6.12, 33.51], [0.19, 13.4, 32.47], [-5.66, 7.42, 30.29], [6.62, 6.86, 29.31], [-4.37, 6.04, 27.06], [0.15, 13.52, 26.5], [-1.76, 11.42, 36.55], [-5.01, 10.76, 35.5], [-0.46, 10.09, 33.51], [-3.71, 9.43, 32.47], [-1.73, 11.41, 30.29], [-4.94, 10.7, 29.33], [-0.47, 10.06, 27.28], [-3.64, 9.6, 26.11], [-3.06, 4.8, 36.55], [1.49, 12.08, 35.5], [-1.76, 3.47, 33.51], [2.79, 10.75, 32.47], [-3.05, 4.79, 30.29], [1.51, 12.08, 29.32], [-1.84, 3.48, 27.17], [2.47, 10.69, 26.25], [0.84, 8.77, 36.55], [-2.41, 8.11, 35.5], [2.14, 7.44, 33.51], [-1.11, 6.78, 32.47], [0.85, 8.76, 30.28], [-2.42, 8.07, 29.19], [2.13, 7.35, 27.07], [-1.13, 6.5, 26.08], [-0.46, 2.15, 36.55], [4.08, 9.43, 35.5], [-6.96, 8.77, 33.51], [5.38, 8.11, 32.47], [-0.45, 2.17, 30.29], [4.07, 9.41, 29.22], [-6.93, 8.8, 27.35], [5.52, 8.22, 26.1], [3.44, 6.12, 36.55], [0.19, 5.46, 35.5], [-3.06, 12.74, 33.51], [1.49, 4.13, 32.47], [3.4, 6.1, 30.28], [0.18, 5.48, 29.26], [-3.01, 12.76, 27.21], [1.63, 4.02, 26.46]], "relaxed_positions_A": [[5.85, 6.44, 6.65], [3.9, 4.38, 6.78], [-3.9, 8.22, 6.95], [-1.95, 10.15, 6.86], [-3.9, 8.38, 9.6], [5.84, 6.29, 9.59], [-1.95, 10.31, 9.59], [-0.0, 12.18, 9.69], [-1.95, 10.36, 12.36], [-3.9, 8.25, 12.45], [3.9, 4.28, 12.45], [5.84, 6.14, 12.53], [3.9, 4.32, 15.14], [-1.95, 10.16, 15.23], [5.84, 6.19, 15.23], [0.0, 8.05, 15.31], [5.84, 6.23, 17.93], [3.9, 4.13, 18.01], [-3.9, 8.1, 18.01], [-1.95, 9.96, 18.09], [-3.92, 8.14, 20.71], [5.87, 6.05, 20.79], [-1.98, 10.03, 20.82], [-0.03, 11.89, 20.99], [-2.14, 10.01, 23.53], [-3.97, 7.7, 23.41], [3.89, 4.18, 23.61], [-1.85, 13.83, 24.26], [1.95, 6.44, 6.65], [0.0, 4.38, 6.78], [0.0, 0.28, 6.95], [1.95, 2.21, 6.86], [0.0, 0.43, 9.6], [1.95, 6.29, 9.59], [1.95, 2.36, 9.59], [3.9, 4.24, 9.69], [1.95, 2.41, 12.36], [0.0, 0.3, 12.45], [0.0, 4.28, 12.45], [1.95, 6.14, 12.53], [0.0, 4.32, 15.14], [1.95, 2.22, 15.23], [1.95, 6.19, 15.23], [-3.9, 8.05, 15.31], [1.95, 6.23, 17.93], [0.0, 4.13, 18.01], [0.0, 0.15, 18.01], [1.95, 2.02, 18.09], [0.05, 0.17, 20.75], [1.87, 6.03, 20.76], [1.97, 2.08, 20.84], [3.88, 4.0, 20.93], [2.04, 2.2, 23.71], [-7.55, 7.91, 23.58], [-0.09, 3.87, 23.55], [1.74, 5.82, 24.17], [-5.84, 6.44, 6.65], [0.0, 12.32, 6.78], [0.0, 8.22, 6.95], [1.95, 10.15, 6.86], [0.0, 8.38, 9.6], [-5.84, 6.29, 9.59], [1.95, 10.31, 9.59], [-3.9, 4.24, 9.69], [1.95, 10.36, 12.36], [0.0, 8.25, 12.45], [0.0, 12.22, 12.45], [-5.84, 6.14, 12.53], [0.0, 12.27, 15.14], [1.95, 10.16, 15.23], [-5.84, 6.19, 15.23], [3.9, 8.05, 15.31], [-5.84, 6.23, 17.93], [0.0, 12.07, 18.01], [0.0, 8.1, 18.01], [1.95, 9.96, 18.09], [-0.01, 8.18, 20.7], [-5.84, 5.98, 20.72], [1.95, 10.05, 20.8], [-3.86, 3.93, 20.85], [2.02, 10.06, 23.45], [0.05, 8.09, 23.46], [-0.1, 11.73, 23.68], [2.01, 13.41, 24.35], [-1.95, 6.44, 6.65], [-3.89, 4.38, 6.78], [3.9, 8.22, 6.95], [-1.95, 2.21, 6.86], [3.9, 8.38, 9.6], [-1.95, 6.29, 9.59], [-1.95, 2.36, 9.59], [-0.0, 4.24, 9.69], [-1.95, 2.41, 12.36], [3.9, 8.25, 12.45], [-3.9, 4.28, 12.45], [-1.95, 6.14, 12.53], [-3.9, 4.32, 15.14], [-1.95, 2.22, 15.23], [-1.95, 6.19, 15.23], [0.0, 0.11, 15.31], [-1.95, 6.23, 17.93], [-3.9, 4.13, 18.01], [3.9, 8.1, 18.01], [-1.95, 2.02, 18.09], [3.88, 8.11, 20.7], [-1.92, 6.04, 20.73], [-1.95, 2.01, 20.8], [-0.0, 3.88, 20.89], [5.82, 9.86, 23.51], [3.65, 7.87, 23.41], [-3.74, 3.97, 23.52], [-1.89, 5.87, 23.48], [-5.65, 7.43, 36.38], [-1.1, 14.71, 35.33], [-4.35, 6.1, 33.34], [0.2, 13.38, 32.3], [-5.69, 7.41, 30.15], [6.55, 6.86, 29.22], [-4.36, 6.05, 26.9], [0.16, 13.5, 26.47], [-1.75, 11.4, 36.38], [-5.0, 10.74, 35.33], [-0.46, 10.07, 33.34], [-3.7, 9.41, 32.3], [-1.69, 11.42, 30.12], [-4.86, 10.66, 29.21], [-0.46, 10.04, 27.2], [-3.59, 9.62, 26.06], [-3.05, 4.78, 36.38], [1.49, 12.06, 35.33], [-1.75, 3.45, 33.34], [2.79, 10.73, 32.3], [-3.04, 4.75, 30.15], [1.58, 12.1, 29.22], [-1.82, 3.49, 27.12], [2.47, 10.73, 26.19], [0.85, 8.75, 36.38], [-2.4, 8.09, 35.33], [2.14, 7.42, 33.34], [-1.1, 6.76, 32.3], [0.84, 8.75, 30.12], [-2.44, 8.0, 29.1], [2.13, 7.34, 26.95], [-1.11, 6.5, 26.06], [-0.45, 2.13, 36.38], [4.09, 9.41, 35.33], [-6.95, 8.75, 33.34], [5.39, 8.08, 32.3], [-0.42, 2.19, 30.14], [4.05, 9.37, 29.11], [-6.91, 8.76, 27.3], [5.58, 8.28, 26.01], [3.45, 6.1, 36.38], [0.19, 5.44, 35.33], [-3.05, 12.72, 33.34], [1.5, 4.11, 32.3], [3.39, 6.07, 30.12], [0.21, 5.5, 29.16], [-2.98, 12.78, 27.07], [1.62, 3.96, 26.37]], "largest_force_eV_per_A": 0.046}, "notes_on_the_results": {"warnings": ["The Fermi level has reached r²SCAN's own conduction band, whose carriers hold it back, so the barriers are less sure. The edges are read just behind the relaxed atoms."]}, "run_times": ["structure search with the learned potential PET-MAD and D3 (160 atoms): 111 s on 16 vCPUs (Intel Xeon).", "r²SCAN+rVV10 potentials and edges of a bulk crystal in our DFT code (4 atoms): 8 s on 16 vCPUs (Intel Xeon).", "HSE06 band edges of a bulk crystal in our DFT code (4 atoms): 19 s on 16 vCPUs (AMD EPYC).", "r²SCAN+rVV10 relaxation of a slab in our DFT code, 3 runs (48 to 160 atoms): 109 to 541 s each on 16 vCPUs (Intel Xeon).", "r²SCAN+rVV10 single point of a slab in our DFT code (160 atoms): 424 s on 60 vCPUs (Intel Xeon).", "r²SCAN+rVV10 single point of a slab in our DFT code, 2 runs (48 to 112 atoms): 183 to 479 s each on 16 vCPUs (Intel Xeon)."]}